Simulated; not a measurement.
{"formula": "BaPt4P6", "space_group": "C2/c", "property": "effective masses", "method": {"name": "r²SCAN without spin–orbit coupling or phonons, as the bare bands' conductivity masses, averaged over each edge's carriers at 300 K", "program": "The DFT code and BoltzTraP2 26.3.1", "known_error": "In our tests against HSE06 with spin–orbit coupling, r²SCAN's mean masses were 8% off for the electrons of 12 semiconductors and 13% off for the holes of nine, which were mostly too light."}, "notes": ["A carrier's mass is the harmonic mean over directions.", "The distance to the next band is the least at one k-point, among the states within 0.1 eV of the edge.", "Spin–orbit coupling on its heavy atoms can change the masses markedly.", "Coordinates of k are in the reciprocal axes of the conventional cell."], "values": {"electron_mass_mₑ": 0.3, "electron_masses_by_direction_mₑ": {"at 12° from the normal to the ab plane": 0.18, "along b": 0.45, "at 12° from a": 0.49}, "electron_density_of_states_mass_mₑ": 0.53, "effective_density_of_conduction_states_at_300_K_per_cm3": 9.7e+18, "conduction_bottom_at": "near k = (0.52, 0, 0.03)", "distance_to_the_next_conduction_band_eV": 0.77, "hole_mass_mₑ": 0.52, "hole_masses_by_direction_mₑ": {"at 17° from a": 0.37, "along b": 0.49, "at 17° from the normal to the ab plane": 1.0}, "hole_density_of_states_mass_mₑ": 1.3, "effective_density_of_valence_states_at_300_K_per_cm3": 3.8e+19, "valence_top_at": "near k = (0.79, 0, 0.07)", "distance_to_the_next_valence_band_eV": 0.21}, "structure": {"cell": {"a": 8.413, "b": 8.038, "c": 11.54, "beta": 90.49}, "sites": [["Ba", "4e", 0, 0.1055, 0.25], ["Pt", "4a", 0, 0, 0], ["Pt", "4b", 0, 0.5, 0], ["Pt", "8f", 0.2138, 0.206, 0.7501], ["P", "8f", 0.1079, 0.4773, 0.6945], ["P", "8f", 0.1382, 0.2461, 0.949], ["P", "8f", 0.2503, 0.366, 0.4479]], "relaxed_in": "r²SCAN", "starting_structure": "a guess, made by putting other elements into another crystal's structure, and relaxing or resizing it with learned potentials"}, "ground_state": {"method": "r²SCAN", "program": "dft", "energy_above_hull_meV_per_atom": 3, "magnetic_order": "none"}, "notes_on_the_results": {"notes": ["The remaining notes are on the crystal's structure and ground state.", "At its size, the gap in r²SCAN is typically 20 to 40% too narrow, by our tests, and can be under half the real one."]}, "run_times": {"this_property": ["r²SCAN single point with band energies, 7 runs (22 atoms, 72 k-points): from 14 s (bands at 2 k-points) to 1.8 min (bands at 255 k-points) on 16 vCPUs (Intel Xeon), summing to 6.8 min.", "BoltzTraP2, band interpolation and Boltzmann transport (22 atoms, 5 bands, 805 irreducible k-points): 33 s on 4 vCPUs (AMD EPYC).", "Together these used 1.9 vCPU-hours."]}}